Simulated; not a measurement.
{"series": "Selective deposition: MoO₂Cl₂ [dichlorodioxomolybdenum] on a layer of each inhibitor on wurtzite CoO(0001) with 5.7 bridging OH per nm² (a model of cobalt's native oxide)", "what_changes": "the inhibitor", "about": "These values are gathered from the members' own records, and the series may have further members that aren't given here. A pair of members is compared in the methods that have both. The methods disagree on it if two put it in opposite orders, each by more than any stated margin, and it's otherwise too close to tell if one is within that margin. Signs are counted likewise. A percentage is null where the mean size is within the margin. Agreement between methods doesn't show that they're right.", "quantities": [{"quantity": "the whole precursor's adsorption energy on the full layer, in eV", "methods_and_checks": ["Plane-wave PAW DFT on slabs in the DFT code. Learned potentials proposed the structures, r²SCAN+rVV10 converged them, and any other method is a single point on those. Energies have no zero-point terms. Each member has the fastest of its searched reactions, by transition-state theory at 250 °C and 10 Pa, so the sort can change along the series. A product can fall back until its by-product leaves, or until a further step uses it up, which is assumed to take a second. An H atom that splits off an arriving molecule on a metal is assumed not to return. The layer is one packing in a small periodic cell, on an ideal slab, and a missing molecule repeats in every cell. A real layer has a range of gaps, and boundaries and dirt, and can spread aside to make room. A co-reactant can also change it, as by hydrolysing a silane's remaining ligands. So these numbers don't say whether a real film grows. No barrier in a layer has been checked against a measurement. Forty cases on layers were searched again, from another seed and with twice the effort. In r²SCAN+rVV10, 76 bound states moved by 0.06 eV on average (5% of the binding), and three were lower by 0.2 to 0.9 eV. 126 reactions' tops moved by 0.15 eV (13% of their mean distance from the gas's level): 12 were lower by 0.2 to 1.3 eV, and 14 higher by 0.2 to 1.0. So the fastest rate at 250 °C moved over a hundredfold on 17 of 75 faces. Both searches share their potentials and their rules for sites, and can miss the same path. These are calculated steps on ideal slabs, and no forecast of whether or where a film grows, even where the methods agree. A rule that we built on such steps called 22 of 50 published cases of selective deposition rightly (44%), where always saying “no selectivity” gets 25. On the cobalt oxide, rev-vdW-DF2 and optB88-vdW nearly close the slab's gap (to 0.1 and 0.2 eV, against 0.9 in r²SCAN+rVV10 and 2.6 in HSE06-D3(BJ)), so their values there deserve less trust. For two layers' loss by heat they put the products 0.4 to 1.1 eV (18 to 36%) below r²SCAN+rVV10's, where HSE06-D3(BJ) put them 0.3 eV above."], "members": [{"member": "AcOH [acetic acid]", "r²SCAN+rVV10": -0.35, "rev-vdW-DF2": -0.37, "optB88-vdW": -0.48, "HSE06-D3(BJ)": -0.29}, {"member": "BuPO₃H₂ [butylphosphonic acid]", "r²SCAN+rVV10": -1.14, "rev-vdW-DF2": -0.9, "optB88-vdW": -1.24, "HSE06-D3(BJ)": -1.28}, {"member": "EtOH [ethanol]", "r²SCAN+rVV10": -0.54, "rev-vdW-DF2": -0.51, "optB88-vdW": -0.65, "HSE06-D3(BJ)": -0.26}, {"member": "Si(nPr)(OMe)₃ [trimethoxy(propyl)silane]", "r²SCAN+rVV10": -0.59, "rev-vdW-DF2": -0.54, "optB88-vdW": -0.71}, {"member": "SiMe₂(NMe₂)₂ [bis(dimethylamino)dimethylsilane]", "r²SCAN+rVV10": -0.62, "rev-vdW-DF2": -0.59, "optB88-vdW": -0.73, "HSE06-D3(BJ)": -0.29}, {"member": "SiMe₃(NMe₂) [(dimethylamino)trimethylsilane]", "r²SCAN+rVV10": -0.44, "rev-vdW-DF2": -0.42, "optB88-vdW": -0.54, "HSE06-D3(BJ)": -0.26}, {"member": "aniline", "r²SCAN+rVV10": -1.95, "rev-vdW-DF2": -1.87, "optB88-vdW": -2.09, "HSE06-D3(BJ)": -1.93}, {"member": "hexyne [3-hexyne]", "r²SCAN+rVV10": -0.49, "rev-vdW-DF2": -0.48, "optB88-vdW": -0.65, "HSE06-D3(BJ)": -0.4}]}, {"quantity": "the energy of the fastest reaction's top on the full layer, from the reactants, in eV"}, {"quantity": "the whole precursor's adsorption energy on the layer with one molecule missing, in eV", "methods_and_checks": ["Plane-wave PAW DFT on slabs in the DFT code. Learned potentials proposed the structures, r²SCAN+rVV10 converged them, and any other method is a single point on those. Energies have no zero-point terms. Each member has the fastest of its searched reactions, by transition-state theory at 250 °C and 10 Pa, so the sort can change along the series. A product can fall back until its by-product leaves, or until a further step uses it up, which is assumed to take a second. An H atom that splits off an arriving molecule on a metal is assumed not to return. The layer is one packing in a small periodic cell, on an ideal slab, and a missing molecule repeats in every cell. A real layer has a range of gaps, and boundaries and dirt, and can spread aside to make room. A co-reactant can also change it, as by hydrolysing a silane's remaining ligands. So these numbers don't say whether a real film grows. No barrier in a layer has been checked against a measurement. Forty cases on layers were searched again, from another seed and with twice the effort. In r²SCAN+rVV10, 76 bound states moved by 0.06 eV on average (5% of the binding), and three were lower by 0.2 to 0.9 eV. 126 reactions' tops moved by 0.15 eV (13% of their mean distance from the gas's level): 12 were lower by 0.2 to 1.3 eV, and 14 higher by 0.2 to 1.0. So the fastest rate at 250 °C moved over a hundredfold on 17 of 75 faces. Both searches share their potentials and their rules for sites, and can miss the same path. These are calculated steps on ideal slabs, and no forecast of whether or where a film grows, even where the methods agree. A rule that we built on such steps called 22 of 50 published cases of selective deposition rightly (44%), where always saying “no selectivity” gets 25. On the cobalt oxide, rev-vdW-DF2 and optB88-vdW nearly close the slab's gap (to 0.1 and 0.2 eV, against 0.9 in r²SCAN+rVV10 and 2.6 in HSE06-D3(BJ)), so their values there deserve less trust. For two layers' loss by heat they put the products 0.4 to 1.1 eV (18 to 36%) below r²SCAN+rVV10's, where HSE06-D3(BJ) put them 0.3 eV above."], "members": [{"member": "AcOH [acetic acid]", "r²SCAN+rVV10": -1.85, "rev-vdW-DF2": -1.61, "optB88-vdW": -1.87, "HSE06-D3(BJ)": -1.77}, {"member": "BuPO₃H₂ [butylphosphonic acid]", "r²SCAN+rVV10": -2.2, "rev-vdW-DF2": -1.83, "optB88-vdW": -2.11, "HSE06-D3(BJ)": -2.14}, {"member": "EtOH [ethanol]", "note": "It binds more strongly beyond a barrier to its entry. It's held by a transfer of charge, with no bond, and so this depends on its coverage.", "r²SCAN+rVV10": -0.66, "rev-vdW-DF2": -0.58, "optB88-vdW": -0.73, "HSE06-D3(BJ)": -0.29}, {"member": "Si(nPr)(OMe)₃ [trimethoxy(propyl)silane]", "r²SCAN+rVV10": -2.82, "rev-vdW-DF2": -2.48, "optB88-vdW": -2.73, "HSE06-D3(BJ)": -2.79}, {"member": "SiMe₂(NMe₂)₂ [bis(dimethylamino)dimethylsilane]", "note": "No sound bound state of the whole precursor was found."}, {"member": "aniline", "r²SCAN+rVV10": -2.24, "rev-vdW-DF2": -2.0, "optB88-vdW": -2.19, "HSE06-D3(BJ)": -2.17}, {"member": "hexyne [3-hexyne]", "r²SCAN+rVV10": -2.21, "rev-vdW-DF2": -1.98, "optB88-vdW": -2.2, "HSE06-D3(BJ)": -2.06}]}, {"quantity": "the energy of the fastest reaction's top on the layer with one molecule missing, from the reactants, in eV"}]}